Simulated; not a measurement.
{"title": "Diffusion of Li through Ti₃SiC₂, as an interstitial", "series": ["Guests in Ti₃SiC₂, between the sites", "Li in conducting carbides, between the sites"], "method": "Plane-wave PAW DFT in our DFT code, in a neutral periodic cell of the ideal crystal, of fixed size, at 0 K, with no zero-point energy or spin–orbit coupling. The learned potential PET-OMat-S 1.0 proposed starting structures, and gives none of the values. r²SCAN relaxed them with quicker settings: a 2×2×2 k-mesh, a smearing of 0.2 eV, coarser grids, larger cores for a host's late metals, and plane waves that fade out around 390 eV. r²SCAN's energies are single points at those structures, on a 6×6×4 mesh (interpolated from a coarser one) with that cutoff at 390 eV and a search for lower electronic and magnetic states, and are extrapolated from a smearing of 0.1 eV to none. PBEsol, RPBE and optB86b-vdW gave single points on the coarse mesh, with spin only where r²SCAN has moments and with those structures stretched to each one's own lattice, and take r²SCAN's correction for the mesh.", "search": "The potential found 12 forms and tried 36 paths between them. r²SCAN then made 12 relaxations, screened the saddles that could matter by single points, and made 4 climbing-image elastic bands, from bent starts. No saddle's vibrations were calculated. The search lets the guest push out a host atom that stays near, but adds no other defect to the ideal crystal. This is diffusion through the perfect lattice, while in a real film grain boundaries are often much faster.", "definitions": "The migration barrier is the highest saddle of the lowest path found on which the guest can travel without end, over the defect's lowest form. The highest saddle over the guest's own element is the solution energy plus the barrier. The guest comes from body-centred cubic Li. The host's formation energy takes its carbon from diamond. A relaxation volume is by how much the defect would swell the crystal at a fixed shape (which the bulk modulus also assumes), and directions are on the conventional cell's three axes.", "known_errors": "Interstitials' barriers in compounds haven't been checked against measurements. In tests, a final mesh 1.6 times as dense moved 9 barriers by 0.01 eV on average (0.4% of their size, and 0.03 eV at most), and 21 vacancies' formation energies by 0.03 eV on average (1.4% of their size, and 0.13 eV at most). Cells of twice the size moved 14 barriers by 0.09 eV on average (3.0% of their size, and 0.39 eV at most), and 12 vacancies' formation energies by 0.07 eV on average (2.3% of their size, and 0.29 eV at most). VASP in our DFT code's place moved 7 barriers by 0.01 eV on average (0.3% of their size, and 0.02 eV at most), and 4 vacancies' formation energies by 0.01 eV on average (0.3% of their size, and 0.02 eV at most). The search can miss a lower path or form. Of 53 routes that a test searched again, twice as hard and with other potentials, 4 ended with a saddle or a resting form over 0.1 eV lower, and 2 with one that much higher, by up to 23% of the barrier. ", "host": {"name": "Ti₃SiC₂", "structure": "layered MAX phase", "space_group": "P6_3/mmc (194)", "r²SCAN lattice constants, Å": [3.067, 3.067, 17.681], "r²SCAN bulk modulus, GPa": 193, "supercell": "192 sites, at least 12.27 Å from their images", "formation energy, eV per atom": {"r²SCAN": -0.97, "PBEsol": -0.93, "RPBE": -0.86, "optB86b-vdW": -0.93}, "r²SCAN mean Bader charges, e": {"Ti": 1.62, "Si": -1.04, "C": -1.92}}, "values": {"migration barrier, eV": {"r²SCAN": 0.3, "PBEsol": 0.35, "RPBE": 0.3, "optB86b-vdW": 0.36}, "solution energy, eV": {"r²SCAN": 1.27, "PBEsol": 1.31, "RPBE": 1.28, "optB86b-vdW": 1.34}, "highest saddle over the guest's own element, eV": {"r²SCAN": 1.57, "PBEsol": 1.67, "RPBE": 1.58, "optB86b-vdW": 1.7}, "directions": "That barrier is for travel within the (0 0 1) plane or any equivalent.", "migration barrier in all three dimensions (an upper bound), eV": {"r²SCAN": 4.27, "PBEsol": 4.24, "RPBE": 4.14, "optB86b-vdW": 4.1}, "agreement": "r²SCAN, PBEsol, RPBE and optB86b-vdW put the migration barrier from 0.30 to 0.36 eV, a spread of 20% of r²SCAN's value."}, "rates": {"about": "Each is log₁₀ of a rate in s⁻¹, as ν exp(−E/kT) with that functional's energy. ν is 4.6 THz, the frequency in a sine-shaped well of the limiting hop's r²SCAN height, length and mass. That leaves out the entropy and the number of equivalent hops, which can add two or more decades, and an error of 0.1 eV is 0.75 decades at 400 °C.", "one interstitial's passages over the highest saddle": {"100 °C": {"r²SCAN": 8.6, "PBEsol": 7.9, "RPBE": 8.6, "optB86b-vdW": 7.7}, "400 °C": {"r²SCAN": 10.4, "PBEsol": 10.0, "RPBE": 10.4, "optB86b-vdW": 9.9}, "800 °C": {"r²SCAN": 11.3, "PBEsol": 11.0, "RPBE": 11.3, "optB86b-vdW": 11.0}}}, "the lowest form, in r²SCAN": {"form": "The guest lies off the sites, 1.76 Å from the nearest.", "guest's nearest atoms' distances, Å": {"Si": [2.22, 2.22, 2.22], "Ti": [2.7, 2.7, 2.71, 2.71, 2.71, 2.71]}, "guest's Bader charge, e": 0.78, "guest's Bader volume, Å³": 2.7, "guest's moment, μB": 0.0, "relaxation volume, Å³": 8.9, "atoms around the guest (x y z from it, Å)": "Si -1.70 1.42 0.00; Si -0.36 -2.19 0.00; Si 2.11 0.70 0.00; Ti 0.00 1.77 2.03; Ti 0.00 1.77 -2.03; Ti 1.54 -0.92 2.03; Ti 1.54 -0.92 -2.03; Ti -1.56 -0.91 2.03; Ti -1.56 -0.91 -2.03; C -0.01 -0.02 3.11; C -0.01 -0.02 -3.11"}, "the highest saddle, in r²SCAN": {"on a hop in which": "the guest moves 3.05 Å", "guest's nearest atoms' distances, Å": {"Si": [2.15, 2.5, 2.5], "Ti": [2.44, 2.44]}, "guest's Bader charge, e": 0.8, "guest's Bader volume, Å³": 2.9, "guest's moment, μB": 0.0, "relaxation volume, Å³": 9.7, "atoms around the guest (x y z from it, Å)": "Si 1.86 -1.08 0.00; Ti -1.02 0.59 -2.13; Ti -1.02 0.59 2.14; Si -1.06 2.27 0.00; Si -2.49 -0.22 0.00; Ti 2.13 0.55 -2.02; Ti 2.13 0.55 2.03; Ti 0.59 -2.12 -2.02; Ti 0.59 -2.12 2.03; Si 2.08 2.40 0.00; Si -1.04 -3.01 0.00"}, "path": {"about": "Energies here are r²SCAN's with the quicker settings, over form A, which is the lowest with the final ones. These hops can be repeated without end, and each round advances the guest by 5.31 Å along [2 1 0] on average.", "forms": {"A": {"energy, eV": 0.0, "form": "The guest lies off the sites, 1.76 Å from the nearest."}, "B": {"energy, eV": 0.02, "form": "The guest lies off the sites, 1.77 Å from the nearest."}}, "hops": [{"from": "A", "to": "B", "in which": "the guest moves 3.05 Å", "top, eV": 0.29}, {"from": "B", "to": "A", "in which": "the guest moves 3.05 Å", "top, eV": 0.29}]}, "run_times": ["r²SCAN relaxation of the perfect supercell, in our DFT code (192 atoms): 189 s on 16 vCPUs (AMD EPYC).", "r²SCAN single points at the full cutoff, on the fine mesh with a search for lower electronic states, and on the coarse mesh, in our DFT code (192 atoms): 1,131 s on 32 vCPUs (AMD EPYC).", "single points in PBEsol, RPBE, optB86b-vdW, in our DFT code (192 atoms): 349 s on 8 vCPUs (AMD EPYC).", "relaxations of a reference crystal or molecule in each functional, in our DFT code, 10 runs (2 to 12 atoms): 4 to 38 s each on 8 vCPUs (AMD EPYC).", "a search for forms and paths with the learned potential PET-OMat-S 1.0, which only proposes structures (193 atoms): 1,274 s on 8 vCPUs (AMD EPYC).", "a stretch of the search for the lowest path, which is many r²SCAN relaxations and elastic bands, in our DFT code (193 atoms): 211 s on one H100.", "r²SCAN single points at the full cutoff, on the fine mesh with a search for lower electronic states, and on the coarse mesh, in our DFT code, 5 runs (193 atoms): 47 to 70 s each on one H100.", "single points in PBEsol, RPBE, optB86b-vdW, in our DFT code (193 atoms): 64 s on one H100."]}